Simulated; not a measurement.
{"formula": "Sc2AgGa3", "space_group": "P3m1", "property": "orbital make-up of the electronic states", "method": {"name": "r²SCAN, with Löwdin's projections of the states", "program": "our DFT code", "known_error": "In our tests on 61 crystals, our DFT code and VASP agreed within 0.05 eV on a centre and 1 point on a share nine times in ten, but another choice of orbitals often changes a share by 10 to 60% of itself, and typically moves a centre by 0.1 eV, or by 0.3 for an early metal's d and 0.7 for a metal's p."}, "notes": ["Our DFT code projects the states on free atoms' orbitals, made orthogonal by Löwdin's method, and our own script averages over energy, so counts and shares are approximate.", "A shell's centre is the mean energy of the middle 80% of its filled states, over all its element's atoms, and its marks are the means around their 10% and 90% points. Its count includes its share of the bonds, so a formally empty shell has one too.", "Energies are from the Fermi level, and states are counted down to −12 eV, or −17 for Sc 3d, Ga 4s and Ga 4p. A shell may have gaps between its marks, so its centre is a mean and needn't be a level. Weight in a distant band can pull a mark far out, and the centre too.", "Densities of states are of both spins, and are converged to about 5%, except beside narrow peaks and in dips. Those at the Fermi level are averaged over about 0.1 eV, so beside a steep edge they take in its tail.", "The rest of the states lies in shells that aren't named, such as most elements' outer s, or in no orbital, as between the atoms. Most metals' empty p shells aren't projected on, so their neighbours' counts and shares take in part of that weight.", "The d shell of Sc is wide enough to take in part of the neighbours' states, so its weight in the filled states and at the Fermi level can be too high."], "structure": {"cell": {"a": 4.338, "c": 6.763}, "sites": [["Sc", "1a", 0, 0, 0], ["Sc", "1a", 0, 0, 0.4822], ["Ag", "1b", "1/3", "2/3", 0.198], ["Ga", "1b", "1/3", "2/3", 0.7891], ["Ga", "1c", "2/3", "1/3", 0.2783], ["Ga", "1c", "2/3", "1/3", 0.6868]], "relaxed_in": "r²SCAN", "starting_structure": "a guess, made by putting other elements into another crystal's structure, and relaxing or resizing it with learned potentials"}, "values": {"filled_shells": {"Sc 3d": {"electrons_per_atom": 1.9, "centre_eV": -1.93, "lower_mark_eV": -6.1, "upper_mark_eV": -0.4}, "Ag 4d": {"electrons_per_atom": 9.6, "centre_eV": -5.57, "lower_mark_eV": -6.3, "upper_mark_eV": -4.6}, "Ga 4s": {"electrons_per_atom": 1.1, "centre_eV": -6.99, "lower_mark_eV": -9.4, "upper_mark_eV": -2.9}, "Ga 4p": {"electrons_per_atom": 2.5, "centre_eV": -3.02, "lower_mark_eV": -7.2, "upper_mark_eV": -0.8}}, "states_at_the_fermi_level_per_eV_per_atom": 0.22, "mean_states_per_eV_per_atom_in_ranges_from_the_fermi_level": {"−1.5 to 0 eV": 0.49, "−0.3 to 0 eV": 0.24, "0 to 0.3 eV": 0.27, "0 to 1.5 eV": 0.52}, "shares_at_the_fermi_level_percent": {"Sc 3d": 62, "Ga 4p": 24, "Ga 4s": 4, "Ag 4d": 3, "the rest": 7}, "states_at_the_fermi_level_per_eV_per_atom_of_its_element": {"Sc 3d": 0.41, "Ag 4d": 0.039, "Ga 4s": 0.017, "Ga 4p": 0.11}}, "ground_state": {"method": "r²SCAN", "program": "our DFT code", "energy_above_hull_meV_per_atom": 0, "magnetic_order": "none"}, "notes_on_the_results": {"notes": ["Within 1.5 eV of the Fermi level the density of states, per eV and atom and averaged over about 0.1 eV, is highest (0.96) at the upper end of that range. Within 1.5 eV of the Fermi level it is lowest (0.22) at −0.05 eV."]}, "run_times": {"this_property": ["Our DFT code, r²SCAN single point with density of states (6 atoms, 600 k-points, 3,240-point k-mesh for the density of states): 25 s on 16 vCPUs (AMD EPYC)."]}}